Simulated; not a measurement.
{"property": "how strain changes a point defect's energies", "host": "wurtzite AlN", "formula": "AlN", "defect": "an interstitial H paired with an interstitial N", "symbol": "H_i–N_i", "method": "Plane-wave PAW DFT, in a supercell of 300 sites with one k-point at Γ, Gaussian smearing of 0.01 eV and no symmetry, at 0 K and without vibrations, dispersion or spin–orbit coupling. Each charge starts from its own lowest site, structure and spin, which a search of many sites, rebonded shapes and random moves had found in r²SCAN and HSE06, without strain and with an older build. HSE06 relaxed the atoms to 0.005 eV/Å without strain, and to 0.01 at each strain of the series. DD-r²SCAN and r²SCAN each moved the atoms again, without strain. Each method has its own lattice and elastic constants, and its cutoff's middle is 510 eV in HSE06, 570 eV in DD-r²SCAN and 570 eV in r²SCAN. DD-r²SCAN is a dielectric-dependent global hybrid on r²SCAN, whose 23.6% of exact exchange is the inverse of r²SCAN's optical permittivity. G₀W₀ gives only the slope of the host's gap, on r²SCAN's orbitals and lattice and among 6×6×2 k-points, and warned that its gap or screening isn't converged. Each relaxed cell was searched for lower electronic states, with an open shell's net spin held. A strained one starts from the unstrained structure and magnetic order, so another form may come lower under strain. Dipoles come from the stress less the perfect supercell's, averaged over the defect's own symmetry. Charged formation energies have Kumagai and Oba's correction, with r²SCAN's static permittivity and its slope in the strain. Their dipoles take the band edge's own slope, in place of the program's estimated offset.", "known_error": "Against measurements, and as a share of their mean size, HSE06 missed the volumes of 12 dopants in Si, Ge, GaAs and diamond by 20% on average, the pressure shifts of 16 levels in Si, Ge, GaAs and InP by 19%, and the traceless dipoles of 6 defects in Si and diamond by 26%, with every clear sign right. Most of those levels' shifts are largely the band's own. No other host was checked, and so no oxide or nitride.", "definitions": "Strain and stress are positive in tension. The conventional cell's a lies along x and its b in the plane of x and y, and tensors are listed as xx, yy, zz, yz, xz and xy. The elastic dipole is minus the formation energy's slope in the strain, with the atoms' chemical potentials fixed. The relaxation volume is that energy's slope in the pressure, where 1 Å³ is 6.24 meV/GPa. It's the crystal's change of volume at a fixed number of sites. An atom's listed neighbours are only its nearest, and may leave out bonds that are over about a tenth longer. A charged defect's values depend on where its electrons go, and have the Fermi level tied to the valence band's top unless they name the conduction band. Where a strain splits either edge, dipoles and slopes take its mean, while the series takes the highest valence state and the lowest conduction one. Under biaxial strain the crystal is a film on the named plane with a free face, and under uniaxial stress a bar along the named direction with free sides, both by linear elasticity. Slopes are for the printed orientation under each equivalent plane or direction. The series takes at each sign the one that lowers the energy most, as if the defect could turn. Each charge is oriented and turned by itself, so the difference of two charges' printed slopes needn't be a level's. The values hold only for the printed form and its copies under the host's symmetry. Any form on an unlike site or along an unlike bond (basal instead of along c, or the reverse) wasn't strained, though it can lie close in energy and have slopes of the other sign.", "notes": ["By the search it can also take the charge -4 and +2, at which it wasn't strained.", "At a biaxial strain of +1% in HSE06, the charge 0 may have changed its form, as an atom moved 0.17 Å and its energy is 24 meV lower than the stresses account for."], "host_crystal": {"space_group": "P6_3mc", "a_b_c_Å": {"HSE06": [3.105, 3.105, 4.968], "DD-r²SCAN": [3.094, 3.094, 4.951], "r²SCAN": [3.107, 3.107, 4.979]}, "volume_per_atom_Å3": {"HSE06": 10.37, "DD-r²SCAN": 10.26, "r²SCAN": 10.41}, "bulk_modulus_GPa": {"HSE06": 212, "DD-r²SCAN": 220, "r²SCAN": 210}, "elastic_constants_in_HSE06_GPa": {"C11": 406, "C12": 140, "C13": 110, "C33": 381, "C44": 123, "C66": 133}, "band_gap_eV": {"HSE06": 5.62, "DD-r²SCAN": 6.79, "r²SCAN": 4.91}, "gap_under_pressure_meV_per_GPa": {"HSE06": 43.7, "DD-r²SCAN": 43.8, "r²SCAN": 42.1, "G₀W₀": 47.5}, "dipole_to_add_per_unit_charge_for_the_conduction_band_in_HSE06_eV": [12.2, 12.2, 4.4, 0.0, 0.0, 0.0]}, "states": [{"charge": 1, "net_spin_μB": 1, "structure_in_HSE06": {"point_group_within_0.04_Å": "1", "in_words": "One H lies between the sites, with 1 N at 1.03 Å. One N has 1 N at 1.34 Å and 2 Al at 1.86 Å, and lies 0.65 Å from a site of N, which in the perfect crystal has 4 neighbours at a mean 1.89 Å. One N has 1 H at 1.03 Å, 1 N at 1.34 Å and 2 Al at 1.90 to 1.93 Å, and lies 0.72 Å from a site of N, which in the perfect crystal has 4 neighbours at a mean 1.89 Å. The host's other largest moves are Al by 0.42 Å, Al by 0.35 Å and Al by 0.30 Å. The largest moments, in μB, are 0.54 on N and 0.19 on N.", "nearest_atoms_Å": ["N 0.45 -0.76 0.57", "H -0.73 0.45 -0.34", "N 0.28 0.31 -0.22", "Al 2.20 -1.27 0.92", "Al -1.26 -1.35 0.97", "Al 0.51 1.88 0.83", "Al 0.50 -0.13 -2.09"]}, "Bader_charges_and_volumes_in_HSE06": "H +0.34 e and 2.1 Å³; N -1.07 e and 11.6 Å³; N -1.12 e and 10.3 Å³; the perfect host's Al +2.48 e and 3.7 Å³; the perfect host's N -2.48 e and 17.0 Å³", "elastic_dipole_eV": {"HSE06": [10.0, 18.9, 21.5, -4.4, -0.2, 0.7], "DD-r²SCAN": [10.3, 19.6, 22.1, -4.5, -0.2, 0.6], "r²SCAN": [10.2, 19.1, 21.7, -4.4, -0.2, 0.6]}, "relaxation_volume_Å3": {"HSE06": 12.9, "DD-r²SCAN": 12.8, "r²SCAN": 13.2}, "relaxation_volume_with_the_Fermi_level_at_the_conduction_band_Å3": {"HSE06": 19.9, "DD-r²SCAN": 19.8, "r²SCAN": 20.0}, "slopes_of_the_formation_energy": {"meV_per_%_of_biaxial_strain": {"(0 0 1)": {"HSE06": -165, "DD-r²SCAN": -174, "r²SCAN": -173}}, "meV_per_%_of_strain_under_uniaxial_stress": {"[1 0 0]": {"HSE06": -2, "DD-r²SCAN": -3, "r²SCAN": -4}, "[1 1 0]": {"HSE06": -94, "DD-r²SCAN": -99, "r²SCAN": -97}, "[0 1 0]": {"HSE06": -80, "DD-r²SCAN": -85, "r²SCAN": -83}}}}, {"charge": 0, "net_spin_μB": 0, "structure_in_HSE06": {"point_group_within_0.1_Å": "1", "in_words": "One H lies between the sites, with 1 N at 1.02 Å. One N has 1 N at 1.44 Å and 2 Al at 1.82 to 1.83 Å, and lies 0.65 Å from a site of N, which in the perfect crystal has 4 neighbours at a mean 1.89 Å. One N has 1 H at 1.02 Å, 1 N at 1.44 Å and 2 Al at 1.82 to 1.86 Å, and lies 0.83 Å from a site of N, which in the perfect crystal has 4 neighbours at a mean 1.89 Å. The host's other largest moves are Al by 0.46 Å.", "nearest_atoms_Å": ["N 0.44 -0.55 0.85", "H -0.72 0.35 -0.47", "N 0.28 0.21 -0.37", "Al 0.47 -0.28 -2.12", "Al 2.09 -1.33 0.95", "Al -1.20 -1.37 1.00", "Al 0.47 1.57 0.88"]}, "Bader_charges_and_volumes_in_HSE06": "H +0.30 e and 2.2 Å³; N -1.63 e and 12.8 Å³; N -1.26 e and 10.4 Å³", "elastic_dipole_eV": {"HSE06": [10.6, 17.4, 18.5, -1.5, -0.4, -0.3], "DD-r²SCAN": [10.6, 17.4, 19.4, -1.5, -0.3, -0.4], "r²SCAN": [10.4, 17.1, 19.0, -1.4, -0.3, -0.4]}, "relaxation_volume_Å3": {"HSE06": 11.9, "DD-r²SCAN": 11.7, "r²SCAN": 12.0}, "slopes_of_the_formation_energy": {"meV_per_%_of_biaxial_strain": {"(0 0 1)": {"HSE06": -173, "DD-r²SCAN": -171, "r²SCAN": -170}}, "meV_per_%_of_strain_under_uniaxial_stress": {"[1 0 0]": {"HSE06": -17, "DD-r²SCAN": -17, "r²SCAN": -18}, "[1 1 0]": {"HSE06": -80, "DD-r²SCAN": -79, "r²SCAN": -78}, "[0 1 0]": {"HSE06": -87, "DD-r²SCAN": -87, "r²SCAN": -86}}}}, {"charge": -2, "net_spin_μB": 0, "structure_in_HSE06": {"point_group_within_0.1_Å": "m", "in_words": "One H lies between the sites, with 3 Al at 1.76 to 1.88 Å. One N lies between the sites, with 1 N at 1.52 Å and 3 Al at 1.79 to 1.89 Å. A second has the same distances. A site of N, which in the perfect crystal has 4 neighbours at a mean 1.89 Å, is empty, with 4 Al at 1.92 to 2.00 Å from its middle.", "nearest_atoms_Å": ["N -0.10 0.94 -0.37", "N -0.86 -0.38 -0.37", "H 1.18 -0.68 0.89", "Al 1.46 1.01 0.50", "Al -0.15 -1.77 0.50", "Al -1.81 1.05 0.38", "Al 2.75 -1.59 0.45", "Al -0.25 0.14 -2.07"]}, "Bader_charges_and_volumes_in_HSE06": "H -0.83 e and 6.1 Å³; N -1.66 e and 12.1 Å³; N -1.66 e and 12.1 Å³", "elastic_dipole_eV": {"HSE06": [25.1, 25.0, 4.5, 0.5, -1.0, -0.1], "DD-r²SCAN": [25.9, 26.0, 4.8, 0.6, -1.0, 0.0], "r²SCAN": [25.0, 25.0, 4.1, 0.5, -0.9, 0.0]}, "relaxation_volume_Å3": {"HSE06": 13.1, "DD-r²SCAN": 13.0, "r²SCAN": 13.1}, "relaxation_volume_with_the_Fermi_level_at_the_conduction_band_Å3": {"HSE06": -0.9, "DD-r²SCAN": -1.0, "r²SCAN": -0.4}, "slopes_of_the_formation_energy": {"meV_per_%_of_biaxial_strain": {"(0 0 1)": {"HSE06": -474, "DD-r²SCAN": -492, "r²SCAN": -478}}, "meV_per_%_of_strain_under_uniaxial_stress": {"[1 0 0], [0 1 0]": {"HSE06": -169, "DD-r²SCAN": -175, "r²SCAN": -170}, "[1 1 0]": {"HSE06": -167, "DD-r²SCAN": -176, "r²SCAN": -170}}}}], "levels": [{"transition": "(+1/0)", "above_the_valence_band_eV": {"HSE06": 1.89, "DD-r²SCAN": 2.4, "r²SCAN": 1.36}, "growth_of_its_distance_from_the_valence_band_meV_per_GPa": {"HSE06": -7, "DD-r²SCAN": -7, "r²SCAN": -7}, "growth_of_its_distance_from_the_conduction_band_meV_per_GPa": {"HSE06": 50, "DD-r²SCAN": 51, "r²SCAN": 50}}, {"transition": "(0/-2)", "above_the_valence_band_eV": {"HSE06": 4.39, "DD-r²SCAN": 4.9, "r²SCAN": 3.75}, "growth_of_its_distance_from_the_valence_band_meV_per_GPa": {"HSE06": 4, "DD-r²SCAN": 4, "r²SCAN": 3}, "growth_of_its_distance_from_the_conduction_band_meV_per_GPa": {"HSE06": 40, "DD-r²SCAN": 40, "r²SCAN": 39}}], "agreement_of_the_methods": "Each of the defect's volumes and slopes has 3 methods. Of the 19 that aren't close to zero, they agree on every sign, and their range is a median 3% of the largest size. They agree on the order of the charges' volumes.", "series_in_HSE06": {"hydrostatic_pressure": {"volume_change_%": [-1.5, 0.0, 1.5], "pressure_GPa": [3.27, 0.0, -3.08], "band_gap_eV": [5.761, 5.623, 5.485], "charge_+1": {"change_in_formation_energy_meV": [260, 0, -252], "the_same_at_the_conduction_band_meV": [398, 0, -390], "mean_distance_from_H_to_its_1_nearest_N_Å": [1.028, 1.028, 1.029], "mean_distance_from_N_to_its_1_nearest_N_Å": [1.336, 1.338, 1.341], "mean_distance_from_N_to_its_1_nearest_H_Å": [1.028, 1.028, 1.029]}, "charge_0": {"change_in_formation_energy_meV": [238, 0, -232], "mean_distance_from_H_to_its_1_nearest_N_Å": [1.02, 1.021, 1.022], "mean_distance_from_N_to_its_1_nearest_N_Å": [1.441, 1.444, 1.448], "mean_distance_from_N_to_its_1_nearest_H_Å": [1.02, 1.021, 1.022]}, "charge_-2": {"change_in_formation_energy_meV": [257, 0, -255], "mean_distance_from_H_to_its_3_nearest_Al_Å": [1.791, 1.798, 1.805], "mean_distance_from_N_to_its_1_nearest_N_Å": [1.521, 1.523, 1.526]}, "(+1/0)_above_the_valence_band_eV": [1.866, 1.888, 1.907], "(0/-2)_above_the_valence_band_eV": [4.398, 4.388, 4.377]}, "biaxial_strain_on_(0 0 1)": {"strain_%": [-2.0, -1.0, 0.0, 1.0, 2.0], "stress_GPa": [-10.51, -5.05, 0.0, 4.65, 8.92], "volume_change_per_unit_strain": 1.42, "band_gap_eV": [6.014, 5.84, 5.623, 5.405, 5.189], "rise_of_the_valence_top_beyond_its_mean_slope_meV": [28, -2, 0, -4, -15], "charge_+1": {"change_in_formation_energy_meV": [340, 159, 0, -170, -349], "the_same_at_the_conduction_band_meV": [731, 377, 0, -388, -783], "mean_distance_from_H_to_its_1_nearest_N_Å": [1.028, 1.028, 1.028, 1.028, 1.028], "mean_distance_from_N_to_its_1_nearest_N_Å": [1.334, 1.336, 1.338, 1.34, 1.342], "mean_distance_from_N_to_its_1_nearest_H_Å": [1.028, 1.028, 1.028, 1.028, 1.028]}, "charge_0": {"change_in_formation_energy_meV": [262, 146, 0, -253, -545], "mean_distance_from_H_to_its_1_nearest_N_Å": [1.019, 1.02, 1.021, 1.024, 1.024], "mean_distance_from_N_to_its_1_nearest_N_Å": [1.434, 1.439, 1.444, 1.444, 1.445], "mean_distance_from_N_to_its_1_nearest_H_Å": [1.019, 1.02, 1.021, 1.024, 1.024]}, "charge_-2": {"change_in_formation_energy_meV": [886, 477, 0, -468, -921], "mean_distance_from_H_to_its_3_nearest_Al_Å": [1.77, 1.784, 1.798, 1.812, 1.826], "mean_distance_from_N_to_its_1_nearest_N_Å": [1.515, 1.519, 1.523, 1.528, 1.533]}, "(+1/0)_above_the_valence_band_eV": [1.81, 1.875, 1.888, 1.806, 1.692], "(0/-2)_above_the_valence_band_eV": [4.7, 4.553, 4.388, 4.281, 4.2]}, "uniaxial_stress_along_[1 0 0]_unless_another_is_named": {"strain_%": [-1.0, 0.0, 1.0], "stress_GPa": [-3.53, 0.0, 3.35], "volume_change_per_unit_strain": 0.51, "band_gap_eV": [5.698, 5.623, 5.544], "charge_+1": {"direction": ["[1 0 0]", null, "[1 1 0]"], "change_in_formation_energy_meV": [0.0, 0, -97], "the_same_at_the_conduction_band_meV": [75, 0, -175], "mean_distance_from_H_to_its_1_nearest_N_Å": [1.028, 1.028, 1.028], "mean_distance_from_N_to_its_1_nearest_N_Å": [1.337, 1.338, 1.338], "mean_distance_from_N_to_its_1_nearest_H_Å": [1.028, 1.028, 1.028]}, "charge_0": {"direction": ["[1 0 0]", null, "[0 1 0]"], "change_in_formation_energy_meV": [14, 0, -108], "mean_distance_from_H_to_its_1_nearest_N_Å": [1.021, 1.021, 1.023], "mean_distance_from_N_to_its_1_nearest_N_Å": [1.442, 1.444, 1.445], "mean_distance_from_N_to_its_1_nearest_H_Å": [1.021, 1.021, 1.023]}, "charge_-2": {"direction": ["[1 1 0]", null, "[1 0 0]"], "change_in_formation_energy_meV": [167, 0, -170], "mean_distance_from_H_to_its_3_nearest_Al_Å": [1.793, 1.798, 1.802], "mean_distance_from_N_to_its_1_nearest_N_Å": [1.522, 1.523, 1.525]}, "(+1/0)_above_the_valence_band_eV": [1.902, 1.888, 1.876], "(0/-2)_above_the_valence_band_eV": [4.465, 4.388, 4.357]}}, "run_times": ["HSE06 relaxation and search for lower states of the perfect supercell, in the DFT code (300 atoms): 30 s on one H100.", "HSE06 relaxation and search for lower states, in the DFT code, 4 runs (302 atoms): 33 to 48 s each on one H200.", "HSE06 relaxations and searches for lower states under strain of the perfect supercell, in the DFT code, 5 runs (300 atoms): 50 to 97 s each on one H200.", "HSE06 relaxations and searches for lower states under strain, in the DFT code (302 atoms): 190 s on one H100.", "HSE06 relaxations and searches for lower states under strain, in the DFT code, 2 runs (302 atoms): 183 to 195 s each on one H200.", "DD-r²SCAN relaxation and search for lower states of the perfect supercell, in the DFT code (300 atoms): 43 s on one H200.", "DD-r²SCAN relaxation and search for lower states, in the DFT code, 3 runs (302 atoms): 39 to 48 s each on one H200.", "r²SCAN relaxation and search for lower states of the perfect supercell, in the DFT code (300 atoms): 66 s on 16 vCPUs (AMD EPYC).", "r²SCAN relaxation and search for lower states, in the DFT code, 3 runs (302 atoms): 103 to 198 s each on 16 vCPUs (AMD EPYC)."]}